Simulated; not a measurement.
{"material": "Pmn2₁ TaIrTe₄(001) on I-42d CuInSe₂(101)", "family": "metals on semiconductors and insulators", "design": {"substrate": "CuInSe2", "film": "TaIrTe4", "fit": 1}, "method": "One abrupt interface between two stoichiometric slabs in vacuum, at 0 K, with the film strained to the substrate. Indices are on the axes of each space group's standard setting. Each crystal was relaxed beforehand in r²SCAN+rVV10 in VASP. The learned potential PET-MAD ranked its faces and endings, and with D3 chose the arrangement, and but for magnetic metals and some other magnets set the film's thinning and inner displacements and each slab's far face, which DFT holds as they are. r²SCAN+rVV10 in our DFT code (PAW, 480 eV, dipole correction) relaxed up to 6 Å on each side of the interface, and the same atoms of each slab alone, for up to three pairs of endings. The values are those of the pair with the highest work of separation less the cost of its two cuts, which is the potential's less what the bare slabs gain in DFT. Band edges are those of the unstrained bulk crystals in HSE06, plus any spin–orbit shift from r²SCAN in VASP, lined up by the atoms' potentials in each slab's middle, and followed to the interface along any field there.", "check_against_measurements": {"summary": "The barriers were compared with published measurements on 249 pairs, whatever face was measured and with a pair's two barriers related by its measured gap, and were 0.45 eV off for electrons and 0.53 for holes (root mean square), with the largest misses on wide gaps. Their differences between two substrates under one metal beat predicting none, though for electrons only narrowly without the gaps of over 5 eV, but those between two metals on one substrate didn't: they were 0.44 eV off against 0.38, though 70% of those measured at 0.2 eV or more had the right sign. The works were compared with those of 62 pairs, mostly from liquid drops on ceramics or glass and then raised by 28% (the median by which the solid metals' calculated surface energies exceed their liquids' measured surface tensions), and were 0.76 J/m² too high on average, most of all on nitrides, SiC and diamond, and their differences were worse than predicting none (1.04 against 0.54 J/m²). The dipole is unchecked. Where two metals' barriers were calculated to differ by 0.65 eV or more, the measured difference was typically a third of that, so a ranking of metals is the calculation's, and may not hold in real contacts. The 25 electron barriers that were calculated at 0.6 eV or less, with 1.5 eV or more for holes, were 0.5 eV too low on average. About a fifth of the library was added after this comparison: most of its magnets, ordered alloys and semimetals, every crystal of over 24 atoms, and those with Pr, Nd or a noble gas. Eleven electron barriers with those metals, seven of them Cr's, were then 0.77 eV off, or 0.43 without Cr on BN, which was 2.2 eV too low. Three more were stopped unfinished.", "properties": {"electron barrier": {"bar": "missed, with an error in a change of substrate of 0.63 eV, against a bar of 0.40 and 1.31 for predicting no change", "least_change_taken_as_resolved": "0.65 eV"}, "hole barrier": {"bar": "missed, with an error in a change of substrate of 0.80 eV, against a bar of 0.40 and 1.71 for predicting no change", "least_change_taken_as_resolved": "0.8 eV"}}, "failed": {"a barrier's change between two metals on one substrate": "an error of 0.44 eV, against a bar of 0.40 and 0.38 for predicting no change", "work of separation": "an error in a change of 1.04 J/m², against a bar of 0.45 and 0.54 for predicting no change"}}, "known_limit": "Against measurements of liquid metals on crystals with a gap, this method's works of separation did worse than predicting no change. They are those of ideal, clean faces, and can be many times the measured ones, above all on diamond, SiC and nitrides. Our DFT code often warns that a k-mesh, which is shifted off Γ, lacks the crystal's symmetry. For 107 bulk crystals with that warning, the HSE06 gaps were within 0.1 eV of VASP's. Its effect on the slabs is untested.", "warnings": ["Nothing tests how far the two crystals would react in time, or whether this interface could be grown. Other faces, endings or oxygen contents can give very different values."], "caution": "Some of these results are doubtful; see the notes after them.", "substrate": {"formula": "CuInSe2", "space_group": "I-42d", "lattice_lengths_A": [5.786, 5.786, 11.613], "face": "(101)", "cells_in_the_ending": 1, "outer_planes_before_relaxing": "Cu, Se at 0.6 Å, Cu at 1.3 Å, Se at 1.8 Å", "on_the_relaxed_bare_face": "each element's outermost atom lies at a depth of 0.0 Å for Se, 0.7 Å for Cu and 2.2 Å for In", "hse06_gap_eV": 0.74, "r2scan_rvv10_gap_without_spin_orbit_coupling_eV": 0.03, "spin_orbit_coupling_included": true, "bare_ionisation_energy_eV": 5.58, "bare_electron_affinity_eV": 4.84}, "film": {"formula": "TaIrTe4", "space_group": "Pmn2_1", "lattice_lengths_A": [3.817, 12.539, 13.399], "face": "(001)", "cells_in_the_ending": 1, "outer_planes_before_relaxing": "Te₂, Te₂ at 0.6 Å, Ta₂Ir₂ at 2.0 Å", "on_the_relaxed_bare_face": "each element's outermost atom lies at a depth of 0.0 Å for Te, 1.9 Å for Ta and 1.9 Å for Ir", "note": "The lattice lengths are the unstrained crystal's, and the bare levels the strained film's.", "bare_work_function_eV": 4.6}, "fit": "3 cells of TaIrTe₄(001) on 4 of CuInSe₂(101), with [100] along [010], in 150.1 Å² and 232 atoms; the film is strained by +3.5% and +1.1% in the plane and −1.8% along its normal", "values": {"electron_barrier_eV": 0.14, "hole_barrier_eV": 0.6, "work_of_separation_J_per_m2": 0.27, "shortest_distance_across_A": 2.58, "interface_dipole_eV": -0.38}, "standard_errors": {"electron_barrier_eV": 0.2, "hole_barrier_eV": 0.2, "interface_dipole_eV": 0.2}, "definitions": {"electron_barrier_eV": "The substrate's conduction edge less the Fermi level.", "hole_barrier_eV": "The Fermi level less the substrate's valence edge.", "work_of_separation_J_per_m2": "The energy to part the interface into two relaxed slabs, with the film still strained.", "shortest_distance_across_A": "The shortest distance between an atom of the substrate and one of the film.", "interface_dipole_eV": "How far joining raises the film's levels against the substrate's, from where a common vacuum level puts them.", "standard_errors": "Rough allowances for tied endings, a field in a slab, charge in r²SCAN's bands or a semimetal's gap on the k-mesh. They aren't statistical, and leave out the method's own error."}, "search": ["the learned potential PET-MAD, with D3's dispersion, relaxed 32 placings of 2 pairs of endings, and has a work of separation of 0.35 J/m² for this one", "CuInSe₂ ends, before relaxing and in one cell of its face, in Cu, Se at 0.6 Å, Cu at 1.3 Å, Se at 1.8 Å", "TaIrTe₄ ends, before relaxing and in one cell of its face, in Te₂, Te₂ at 0.6 Å, Ta₂Ir₂ at 2.0 Å"], "other_endings": ["in the same DFT with CuInSe₂ ending in Se, In at 0.8 Å, Se at 1.5 Å, In at 2.1 Å, which ranks 0.02 J/m² behind: electron barrier −0.07 eV, hole barrier 0.82 eV, dipole −0.23 eV and work of separation 0.25 J/m², with a bare ionisation energy of 5.65 eV for CuInSe₂ and Te–Se nearest across (its joined cell's furthest atom, of In, moved 0.76 Å; less sure, for charge in r²SCAN's own bands and a negative barrier)"], "bonding": "shortest distance across 2.58 Å (Te–Cu, the film's atom first); contacts within 1.17 times their covalent radii and 0.7 Å of both atoms' shortest: Te–Cu 4.0 per nm² at 2.58–2.87 Å, Ta–Cu 0.7 per nm² at 2.82 Å", "structure": {"cell_A": [[-11.572, 0.0, 0.0], [0.0, -12.975, 0.0], [0.0, 0.0, 50.4]], "symbols": "Se In Se In Se Cu Se Cu Se In Se In Se Cu Se Cu Se In Se In Se Cu Se Cu Se In Se In Se Cu Se Cu Se In Se In Se Cu Se Cu Se In Se In Se Cu Se Cu Se In Se In Se Cu Se Cu Se In Se In Se Cu Se Cu Se In Se In Se Cu Se Cu Se In Se In Se Cu Se Cu Se In Se In Se Cu Se Cu Se In Se In Se Cu Se Cu Se In Se In Se Cu Se Cu Se In Se In Se Cu Se Cu Se In Se In Se Cu Se Cu Se In Se In Se Cu Se Cu Se In Se In Se Cu Se Cu Se In Se In Se Cu Se Cu Se In Se In Se Cu Se Cu Se In Se In Se Cu Se Cu Te Te Te Te Ta Ir Ir Ta Te Te Te Te Te Te Te Te Ta Ir Ir Ta Te Te Te Te Te Te Te Te Ta Ir Ir Ta Te Te Te Te Te Te Te Te Ta Ir Ir Ta Te Te Te Te Te Te Te Te Ta Ir Ir Ta Te Te Te Te Te Te Te Te Ta Ir Ir Ta Te Te Te Te", "substrate_atoms": 160, "positions_from_the_learned_potential_A": [[-1.51, -0.69, 6.53], [-5.35, -5.31, 7.9], [-4.08, -3.13, 7.69], [-5.76, -1.33, 8.47], [-7.36, -5.71, 9.43], [-3.04, -3.77, 9.75], [-1.6, -1.92, 10.46], [-5.77, -6.46, 11.09], [-4.35, -4.57, 11.62], [-5.79, -2.54, 12.41], [-4.16, -0.6, 13.06], [-2.89, -5.14, 13.71], [-1.45, -3.12, 14.51], [-2.89, -1.25, 15.0], [-4.51, -5.8, 15.65], [-5.79, -3.85, 16.3], [-4.34, -1.99, 16.79], [-2.89, -6.45, 17.59], [-7.06, -4.51, 18.24], [-2.89, -2.56, 18.89], [-1.45, -0.54, 19.69], [-5.79, -5.16, 20.18], [-4.51, -3.22, 20.83], [-5.79, -1.27, 21.48], [-7.23, -5.89, 21.97], [-2.89, -3.87, 22.77], [-1.27, -1.93, 23.42], [-5.79, -6.47, 24.07], [-4.34, -4.45, 24.87], [-5.79, -2.58, 25.36], [-4.51, -0.64, 26.01], [-2.85, -5.16, 26.62], [-7.21, -3.32, 27.15], [-2.95, -1.28, 28.0], [-4.17, -5.85, 28.49], [-5.7, -3.83, 29.23], [-4.25, -1.86, 30.16], [-8.42, -5.99, 30.07], [-6.84, -4.82, 31.27], [-2.59, -3.09, 32.8], [-10.19, -7.17, 6.53], [-2.46, -11.8, 7.9], [-1.18, -9.62, 7.69], [-2.87, -7.82, 8.47], [-4.47, -12.2, 9.43], [-0.14, -10.26, 9.75], [-10.28, -8.41, 10.46], [-2.88, -12.95, 11.09], [-1.46, -11.05, 11.62], [-2.89, -9.03, 12.41], [-1.27, -7.09, 13.06], [0.0, -11.63, 13.71], [-10.13, -9.61, 14.51], [0.0, -7.74, 15.0], [-1.62, -12.28, 15.65], [-2.89, -10.34, 16.3], [-1.45, -8.47, 16.79], [-11.57, -12.94, 17.59], [-4.16, -10.99, 18.24], [0.0, -9.05, 18.89], [-10.13, -7.03, 19.69], [-2.89, -11.65, 20.18], [-1.62, -9.7, 20.83], [-2.89, -7.76, 21.48], [-4.34, -12.38, 21.97], [0.0, -10.36, 22.77], [-9.95, -8.41, 23.42], [-2.89, -12.96, 24.07], [-1.45, -10.93, 24.87], [-2.89, -9.07, 25.36], [-1.62, -7.12, 26.01], [-0.04, -11.7, 26.68], [-4.34, -9.82, 27.12], [-0.02, -7.82, 27.97], [-1.28, -12.34, 28.64], [-2.97, -10.4, 29.28], [-1.43, -8.43, 30.11], [-5.45, -12.83, 30.13], [-4.51, -10.98, 31.22], [-0.13, -9.65, 31.66], [-7.29, -0.69, 6.53], [-11.14, -5.31, 7.9], [-9.86, -3.13, 7.69], [-11.55, -1.33, 8.47], [-1.57, -5.71, 9.43], [-8.82, -3.77, 9.75], [-7.39, -1.92, 10.46], [-11.55, -6.46, 11.09], [-10.14, -4.57, 11.62], [0.0, -2.54, 12.41], [-9.95, -0.6, 13.06], [-8.68, -5.14, 13.71], [-7.23, -3.12, 14.51], [-8.68, -1.25, 15.0], [-10.3, -5.8, 15.65], [-0.0, -3.85, 16.3], [-10.13, -1.99, 16.79], [-8.68, -6.45, 17.59], [-1.27, -4.51, 18.24], [-8.68, -2.56, 18.89], [-7.23, -0.54, 19.69], [0.0, -5.16, 20.18], [-10.3, -3.22, 20.83], [-0.0, -1.27, 21.48], [-1.45, -5.89, 21.97], [-8.68, -3.87, 22.77], [-7.06, -1.93, 23.42], [0.0, -6.47, 24.07], [-10.13, -4.45, 24.87], [0.0, -2.58, 25.36], [-10.3, -0.64, 26.01], [-8.67, -5.18, 26.67], [-1.48, -3.25, 27.12], [-8.69, -1.34, 27.96], [-10.11, -5.75, 28.52], [-0.18, -3.84, 29.3], [-10.06, -2.0, 30.14], [-2.64, -6.41, 30.15], [-1.63, -4.62, 31.23], [-8.66, -3.4, 31.43], [-4.4, -7.17, 6.53], [-8.24, -11.8, 7.9], [-6.97, -9.62, 7.69], [-8.66, -7.82, 8.47], [-10.25, -12.2, 9.43], [-5.93, -10.26, 9.75], [-4.49, -8.41, 10.46], [-8.66, -12.95, 11.09], [-7.24, -11.05, 11.62], [-8.68, -9.03, 12.41], [-7.06, -7.09, 13.06], [-5.79, -11.63, 13.71], [-4.34, -9.61, 14.51], [-5.79, -7.74, 15.0], [-7.41, -12.28, 15.65], [-8.68, -10.34, 16.3], [-7.23, -8.47, 16.79], [-5.79, -12.94, 17.59], [-9.95, -10.99, 18.24], [-5.79, -9.05, 18.89], [-4.34, -7.03, 19.69], [-8.68, -11.65, 20.18], [-7.41, -9.7, 20.83], [-8.68, -7.76, 21.48], [-10.13, -12.38, 21.97], [-5.79, -10.36, 22.77], [-4.16, -8.41, 23.42], [-8.68, -12.96, 24.07], [-7.23, -10.93, 24.87], [-8.68, -9.07, 25.36], [-7.41, -7.12, 26.01], [-5.8, -11.68, 26.66], [-10.17, -9.81, 27.09], [-5.78, -7.81, 27.93], [-7.11, -12.33, 28.56], [-8.75, -10.38, 29.2], [-7.44, -8.22, 29.9], [-11.14, -12.82, 30.17], [-9.98, -11.15, 31.29], [-5.95, -9.17, 31.43], [-10.39, -10.02, 43.87], [-10.39, -3.35, 43.86], [-8.46, -6.72, 43.4], [-8.46, -0.21, 43.3], [-8.46, -9.35, 42.01], [-8.46, -2.62, 42.07], [-10.39, -11.91, 41.94], [-10.38, -5.18, 41.94], [-10.39, -1.36, 40.74], [-10.39, -7.82, 40.56], [-8.46, -11.23, 40.14], [-8.46, -4.49, 40.08], [-8.4, -1.7, 37.44], [-8.5, -8.41, 37.31], [-10.36, -5.12, 36.85], [-10.39, -11.57, 36.74], [-10.37, -2.39, 35.67], [-10.37, -9.16, 35.49], [-8.45, -12.84, 35.43], [-8.49, -6.65, 35.31], [-8.4, -10.43, 34.21], [-8.55, -3.92, 34.06], [-10.39, -0.66, 33.68], [-10.43, -7.36, 33.44], [-2.67, -10.02, 43.87], [-2.68, -3.35, 43.86], [-0.74, -6.72, 43.4], [-0.74, -0.21, 43.3], [-0.74, -9.35, 42.01], [-0.75, -2.62, 42.07], [-2.67, -11.91, 41.94], [-2.67, -5.18, 41.94], [-2.68, -1.36, 40.74], [-2.67, -7.82, 40.56], [-0.74, -11.23, 40.14], [-0.74, -4.49, 40.08], [-0.8, -1.68, 37.44], [-0.71, -8.48, 37.32], [-2.67, -5.11, 36.86], [-2.67, -11.6, 36.76], [-2.67, -2.47, 35.53], [-2.66, -9.15, 35.55], [-0.74, -12.85, 35.39], [-0.71, -6.66, 35.4], [-0.76, -10.39, 34.14], [-0.63, -4.0, 34.29], [-2.66, -0.58, 33.59], [-2.68, -7.31, 33.55], [-6.53, -10.02, 43.87], [-6.53, -3.35, 43.86], [-4.6, -6.72, 43.4], [-4.6, -0.21, 43.3], [-4.6, -9.35, 42.01], [-4.61, -2.62, 42.07], [-6.53, -11.91, 41.94], [-6.53, -5.18, 41.94], [-6.53, -1.36, 40.74], [-6.53, -7.82, 40.56], [-4.6, -11.23, 40.14], [-4.6, -4.49, 40.08], [-4.62, -1.78, 37.37], [-4.57, -8.42, 37.37], [-6.57, -5.1, 36.78], [-6.52, -11.6, 36.8], [-6.56, -2.43, 35.5], [-6.52, -9.15, 35.62], [-4.61, -12.89, 35.41], [-4.6, -6.64, 35.41], [-4.61, -10.44, 34.33], [-4.66, -4.01, 34.05], [-6.54, -0.6, 33.59], [-6.48, -7.44, 33.52]], "relaxed_positions_A": [[-1.51, -0.69, 6.53], [-5.35, -5.31, 7.9], [-4.08, -3.13, 7.69], [-5.76, -1.33, 8.47], [-7.36, -5.71, 9.43], [-3.04, -3.77, 9.75], [-1.6, -1.92, 10.46], [-5.77, -6.46, 11.09], [-4.35, -4.57, 11.62], [-5.79, -2.54, 12.41], [-4.16, -0.6, 13.06], [-2.89, -5.14, 13.71], [-1.45, -3.12, 14.51], [-2.89, -1.25, 15.0], [-4.51, -5.8, 15.65], [-5.79, -3.85, 16.3], [-4.34, -1.99, 16.79], [-2.89, -6.45, 17.59], [-7.06, -4.51, 18.24], [-2.89, -2.56, 18.89], [-1.45, -0.54, 19.69], [-5.79, -5.16, 20.18], [-4.51, -3.22, 20.83], [-5.79, -1.27, 21.48], [-7.23, -5.89, 21.97], [-2.89, -3.87, 22.77], [-1.27, -1.93, 23.42], [-5.79, -6.47, 24.07], [-4.34, -4.45, 24.87], [-5.79, -2.58, 25.36], [-4.51, -0.64, 26.01], [-2.84, -5.15, 26.61], [-7.21, -3.33, 27.16], [-2.94, -1.31, 27.99], [-4.17, -5.85, 28.48], [-5.69, -3.83, 29.24], [-4.25, -1.86, 30.16], [-8.39, -6.03, 30.05], [-6.83, -4.86, 31.27], [-2.6, -3.11, 32.85], [-10.19, -7.17, 6.53], [-2.46, -11.8, 7.9], [-1.18, -9.62, 7.69], [-2.87, -7.82, 8.47], [-4.47, -12.2, 9.43], [-0.14, -10.26, 9.75], [-10.28, -8.41, 10.46], [-2.88, -12.95, 11.09], [-1.46, -11.05, 11.62], [-2.89, -9.03, 12.41], [-1.27, -7.09, 13.06], [0.0, -11.63, 13.71], [-10.13, -9.61, 14.51], [0.0, -7.74, 15.0], [-1.62, -12.28, 15.65], [-2.89, -10.34, 16.3], [-1.45, -8.47, 16.79], [-11.57, -12.94, 17.59], [-4.16, -10.99, 18.24], [0.0, -9.05, 18.89], [-10.13, -7.03, 19.69], [-2.89, -11.65, 20.18], [-1.62, -9.7, 20.83], [-2.89, -7.76, 21.48], [-4.34, -12.38, 21.97], [0.0, -10.36, 22.77], [-9.95, -8.41, 23.42], [-2.89, -12.96, 24.07], [-1.45, -10.93, 24.87], [-2.89, -9.07, 25.36], [-1.62, -7.12, 26.01], [-0.02, -11.69, 26.65], [-4.34, -9.82, 27.1], [-0.01, -7.83, 27.95], [-1.27, -12.36, 28.59], [-2.94, -10.43, 29.23], [-1.42, -8.45, 30.09], [-5.38, -12.8, 30.06], [-4.43, -10.99, 31.21], [-0.17, -9.73, 31.63], [-7.29, -0.69, 6.53], [-11.14, -5.31, 7.9], [-9.86, -3.13, 7.69], [-11.55, -1.33, 8.47], [-1.57, -5.71, 9.43], [-8.82, -3.77, 9.75], [-7.39, -1.92, 10.46], [-11.55, -6.46, 11.09], [-10.14, -4.57, 11.62], [0.0, -2.54, 12.41], [-9.95, -0.6, 13.06], [-8.68, -5.14, 13.71], [-7.23, -3.12, 14.51], [-8.68, -1.25, 15.0], [-10.3, -5.8, 15.65], [0.0, -3.85, 16.3], [-10.13, -1.99, 16.79], [-8.68, -6.45, 17.59], [-1.27, -4.51, 18.24], [-8.68, -2.56, 18.89], [-7.23, -0.54, 19.69], [0.0, -5.16, 20.18], [-10.3, -3.22, 20.83], [0.0, -1.27, 21.48], [-1.45, -5.89, 21.97], [-8.68, -3.87, 22.77], [-7.06, -1.93, 23.42], [0.0, -6.47, 24.07], [-10.13, -4.45, 24.87], [0.0, -2.58, 25.36], [-10.3, -0.64, 26.01], [-8.68, -5.18, 26.67], [-1.45, -3.27, 27.13], [-8.7, -1.36, 27.97], [-10.11, -5.76, 28.54], [-0.18, -3.86, 29.34], [-10.05, -2.02, 30.18], [-2.63, -6.42, 30.12], [-1.66, -4.63, 31.25], [-8.62, -3.42, 31.43], [-4.4, -7.17, 6.53], [-8.24, -11.8, 7.9], [-6.97, -9.62, 7.69], [-8.66, -7.82, 8.47], [-10.25, -12.2, 9.43], [-5.93, -10.26, 9.75], [-4.49, -8.41, 10.46], [-8.66, -12.95, 11.09], [-7.24, -11.05, 11.62], [-8.68, -9.03, 12.41], [-7.06, -7.09, 13.06], [-5.79, -11.63, 13.71], [-4.34, -9.61, 14.51], [-5.79, -7.74, 15.0], [-7.41, -12.28, 15.65], [-8.68, -10.34, 16.3], [-7.23, -8.47, 16.79], [-5.79, -12.94, 17.59], [-9.95, -10.99, 18.24], [-5.79, -9.05, 18.89], [-4.34, -7.03, 19.69], [-8.68, -11.65, 20.18], [-7.41, -9.7, 20.83], [-8.68, -7.76, 21.48], [-10.13, -12.38, 21.97], [-5.79, -10.36, 22.77], [-4.16, -8.41, 23.42], [-8.68, -12.96, 24.07], [-7.23, -10.93, 24.87], [-8.68, -9.07, 25.36], [-7.41, -7.12, 26.01], [-5.8, -11.68, 26.65], [-10.15, -9.82, 27.09], [-5.78, -7.81, 27.92], [-7.12, -12.33, 28.55], [-8.76, -10.4, 29.22], [-7.42, -8.26, 29.91], [-11.16, -12.86, 30.14], [-10.0, -11.21, 31.29], [-5.88, -9.19, 31.38], [-10.4, -10.03, 44.0], [-10.4, -3.36, 43.98], [-8.47, -6.73, 43.52], [-8.47, -0.21, 43.42], [-8.47, -9.36, 42.13], [-8.48, -2.63, 42.19], [-10.4, -11.91, 42.06], [-10.4, -5.19, 42.06], [-10.4, -1.36, 40.86], [-10.4, -7.82, 40.68], [-8.47, -11.24, 40.26], [-8.47, -4.49, 40.21], [-8.44, -1.68, 37.48], [-8.52, -8.4, 37.34], [-10.38, -5.1, 36.86], [-10.4, -11.54, 36.79], [-10.4, -2.38, 35.69], [-10.4, -9.15, 35.51], [-8.47, -12.82, 35.49], [-8.46, -6.63, 35.37], [-8.42, -10.41, 34.24], [-8.53, -3.89, 34.12], [-10.4, -0.62, 33.73], [-10.43, -7.33, 33.51], [-2.68, -10.03, 44.0], [-2.69, -3.36, 43.98], [-0.75, -6.73, 43.52], [-0.76, -0.21, 43.42], [-0.75, -9.36, 42.13], [-0.76, -2.63, 42.19], [-2.69, -11.91, 42.06], [-2.68, -5.19, 42.06], [-2.69, -1.36, 40.86], [-2.68, -7.82, 40.68], [-0.76, -11.24, 40.26], [-0.75, -4.49, 40.21], [-0.8, -1.62, 37.47], [-0.74, -8.47, 37.34], [-2.7, -5.07, 36.87], [-2.7, -11.56, 36.8], [-2.69, -2.42, 35.57], [-2.69, -9.14, 35.57], [-0.76, -12.79, 35.45], [-0.77, -6.65, 35.44], [-0.78, -10.38, 34.17], [-0.67, -3.99, 34.33], [-2.67, -0.54, 33.63], [-2.69, -7.32, 33.57], [-6.54, -10.03, 44.0], [-6.55, -3.36, 43.98], [-4.61, -6.73, 43.52], [-4.62, -0.21, 43.42], [-4.61, -9.36, 42.13], [-4.62, -2.63, 42.19], [-6.54, -11.91, 42.06], [-6.54, -5.19, 42.06], [-6.55, -1.36, 40.86], [-6.54, -7.82, 40.68], [-4.61, -11.24, 40.26], [-4.61, -4.49, 40.21], [-4.62, -1.73, 37.43], [-4.59, -8.4, 37.4], [-6.56, -5.07, 36.84], [-6.53, -11.57, 36.84], [-6.55, -2.41, 35.57], [-6.54, -9.13, 35.65], [-4.63, -12.85, 35.47], [-4.61, -6.61, 35.44], [-4.64, -10.4, 34.33], [-4.68, -3.98, 34.09], [-6.56, -0.56, 33.67], [-6.49, -7.42, 33.56]], "largest_force_eV_per_A": 0.076}, "notes_on_the_results": {"warnings": ["r²SCAN all but closes CuInSe₂'s gap, so its edges are less sure.", "The Fermi level has reached r²SCAN's own conduction band, whose carriers hold it back, so the barriers are less sure. The edges are read just behind the relaxed atoms.", "TaIrTe₄ has few states at its Fermi level, which its faces, strain or doping can therefore move, and it's calculated without spin–orbit coupling. On this k-mesh its slab shows a gap of 0.19 eV, within which that level is unsure, and the standard errors allow half of it.", "The crystals have begun to react or mix, and the values include that. These atoms have lost at least half of their shortest bonds to their own crystal, and are bonded to the other: 1 Cu of CuInSe₂ (from Se to Te)."]}, "run_times": ["structure search with the learned potential PET-MAD and D3 (232 atoms): 503 s on 16 vCPUs (AMD EPYC).", "r²SCAN+rVV10 potentials and edges of a bulk crystal in our DFT code (8 atoms): 10 s on 16 vCPUs (AMD EPYC).", "HSE06 band edges of a bulk crystal in our DFT code (8 atoms): 13 s on 16 vCPUs (AMD EPYC).", "r²SCAN+rVV10 relaxation of a slab in our DFT code, 5 runs (72 to 232 atoms): 76 to 4,273 s each on 16 vCPUs (Intel Xeon).", "r²SCAN+rVV10 single point of a slab in our DFT code, 2 runs (232 atoms): 618 to 1,252 s each on 60 vCPUs (AMD EPYC, Intel Xeon).", "r²SCAN+rVV10 single point of a slab in our DFT code, 3 runs (72 to 160 atoms): 61 to 1,114 s each on 16 vCPUs (Intel Xeon)."]}